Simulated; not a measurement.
{"film": "amorphous In–Zn oxide (In:Zn = 2:1)", "defect": "an oxygen vacancy", "series": "Oxygen vacancies in amorphous In–Zn oxide (In:Zn = 2:1), from site to site", "method": "Plane-wave PAW DFT in our DFT code, at the one k-point (¼, ¼, ¼) and at the film's own fixed lattice. r²SCAN found the structures, with the middle of a smooth cutoff at 330 eV in the searches and then at 540 eV. HSE06, DD-PBE0 and HISS are single points at those structures, at 510 eV. DD-PBE0 has 1/ε∞ = 0.246 of exact exchange, by the film's calculated ε∞, and HISS is a double range-separated hybrid. An even number of electrons was relaxed without spin, and then tested for a lower magnetic state in r²SCAN, but in the hybrids only at saddles with a narrow gap. \"HSE06, relaxed\" is no single point, but has each structure converged again in HSE06. At each charge DFT relaxed starting structures about the site, and for a full shell that stayed there a learned potential proposed more. The lowest form at the site was taken, which needn't be the lowest in the cell. Where hops were searched, it then settled, step by step, into any lower minimum that it reaches with its electrons kept, either over less than 0.2 eV or, if that minimum is no hop away, by a way no higher than its lowest hop. Values are for the settled form unless they say otherwise. A vacancy lies at that O site of the perfect film which is left over when all O are matched to those by the least movement, so it can move while trapped electrons stay on some of the same metals. An ionised one often settles at another site, and its main level then includes that move. Annealing, which wasn't done, would let an ionised one find lower sites and the glass close up further about it, and so raise its levels. A hop moves an O or H by over 1.5 Å to another site, or changes what an H is bonded to. It keeps any trapped electrons at every minimum and saddle on its way, and in r²SCAN has a barrier back of at least 0.15 eV. Its barrier is r²SCAN's highest saddle over the start, with no zero-point energy or correction for images. Where it has several, those within 0.1 eV of that one were tested too, and some lower ones, as where its prefactor is large. Its rate adds the waiting time over any of them that lengthens the wait by a quarter or more in some method. An untested one may still be the slowest. A rate is along that one way, and counts no time in any minimum but the start. A hop's end may fall further. A single hop may be undone, so these aren't the activation energies of diffusion. Climbing-image nudged elastic bands (NEBs) ran towards the likeliest neighbouring minima. A saddle was sought at each hump, and any that converged was relaxed down both sides, until saddles, or NEBs with no hump, joined the two ends, or a few rounds had run. The lowest hops found are given, with each sort of end in turn. Rates are from harmonic transition-state theory with quantum modes and no thermal expansion, times Skodje and Truhlar's tunnelling factor for a parabolic barrier. A prefactor is one saddle's rate divided by exp(−barrier/kT), so it includes the zero-point energy, which the barrier leaves out. Every method's rate has r²SCAN's prefactor, in which any other mode within 15 cm⁻¹ of zero counts as 15. The modes are the whole cell's, at the lower cutoff. Structures and charges are r²SCAN's. In, Ga and Zn count as bonded to O within 2.65, 2.35 and 2.5 Å, and to H within 2.45, 2.2 and 2.25. A bond to O is broken or made if it passes that by 0.15 Å on both sides. Coordinates are in Å from the O, the vacant site, the H or the middle of two H.", "film's_making": "The film is modelled by 8 cubic, periodic and stoichiometric cells of 168 atoms, with no surface and no hydrogen of their own. A learned potential cooled each from a melt, at 30 K/ps from 1,900 to 700 K, at no pressure. Most compositions were cooled more slowly, but those like this one then tend to crystallise. r²SCAN relaxed the cells to zero pressure, though a cube keeps a shear stress of about 1 GPa, and aged them: it put a vacancy (neutral, and +2) or a proton at each O, or a hydride beside each metal atom, relaxed, undid that and relaxed again, and kept any form that was over 0.04 eV lower with no O–O or metal–metal bond. A wider search can still find lower ones. A sputtered or ALD film isn't made so, and its structure may differ.", "known_errors": "At 34 sites r²SCAN's search was repeated with twice the effort and another seed. Of their 50 lowest barriers, 37 stayed within 0.05 eV. The rest moved by a median of 24%, and three several-fold, mostly as the defect began in another form. At the full cutoff and with opposite finite differences, 12 hops' r²SCAN prefactors moved by 0.08 of a decade (root mean square; 20%), but the harmonic approximation itself wasn't tested. Converged again in cells eight times as large, in r²SCAN at the lower cutoff, 61 barriers moved by 0.10 eV (root mean square; 12% of their mean), and most where the defect rearranges the film widely. Nine more had saddles whose filled level lay over r²SCAN's conduction edge or within 0.3 eV of it, and at least four of those ionised. Even with their electrons kept at the defect, the nine fell by 25% on average (17% in HSE06 at those structures), and two by over 75%. At the same structures, 31 r²SCAN barriers differed in VASP by 0.05 eV (root mean square; 6%). Against the RPA at the same structures, 36 barriers of defects with H were on average 12% lower in r²SCAN, and 7 to 8% in HSE06 and DD-PBE0, while HISS's scattered by 12%. For 24 of bare vacancies, the root mean square difference was 5% in HSE06 and DD-PBE0, 10% in r²SCAN and 14% in HISS. ", "lab_check": "We found no measured barrier or rate that is known to be this defect's, so these values are unchecked. Models of films' anneals and transistors' drift that were built on like calculations have missed their tests against measurements.", "cell": {"atoms": "In48 Zn24 O96", "side_Å": 13.03, "film's_density_g/cm³": 6.48}, "site": "cell 3, site 109 (In4), an O that was chosen at random, apart from its cell's others", "charges": [{"charge": "+2", "start": {"vacant_O_site_in_the_perfect_film,_which_isn't_the_chosen_one": {"its_metals_(and_how_many_O_each_has)": "In at 2.13 Å (5 O), In at 2.16 Å (6 O), In at 2.18 Å (6 O)", "Bader_charge_e": -1.28, "electron's_potential_energy_over_the_mean_at_O_eV": 0.87}}, "search": "20 relaxations at neighbouring places, 37 NEBs and 41 saddles, after pooling with another search in this cell", "hops": [{"hop": "the vacancy moves", "saddles_on_the_way": 5, "at_the_highest": "a rearrangement on the way", "film's_change": {"furthest_move": "O by 2.19 Å", "move_over_0.5_Å": "8 O, 2 Zn and 3 In", "bonds_broken": "8 In–O and 4 Zn–O", "bonds_made": "6 In–O and 2 Zn–O"}, "saddle": {"its_unstable_mode_moves_most": "Zn", "moving_O's_metals": "Zn at 1.99 Å (4 O), In at 2.03 Å (5 O), In at 2.07 Å (6 O), Zn at 2.49 Å (5 O)", "atoms_within_3.5_Å_of_the_moving_O_xyz": "O 0.00 0.00 0.00; Zn -0.56 0.05 1.91; In 2.00 -0.03 0.34; In -0.65 -0.39 -1.92; Zn -0.17 -2.46 0.40; O 1.45 0.15 2.40; O -2.42 0.51 -1.37; O 1.67 -2.15 0.83; O -1.31 -1.77 1.82; O -0.91 -2.64 -1.38; O 2.56 1.70 -0.61; O -0.03 1.66 -2.74; O 1.23 -1.01 -2.89; O -0.91 3.22 -0.55; O -1.61 1.50 2.59; In 1.05 2.96 -1.37", "imaginary_wavenumber_cm⁻¹": 90}, "end": {"metals_about_the_emptied_site": "In3Zn"}, "end_over_the_start_eV": {"r²SCAN": 0.1, "HSE06": 0.17, "DD-PBE0": 0.17, "HISS": 0.28, "HSE06, relaxed": 0.18}, "barrier_eV": {"r²SCAN": 0.32, "HSE06": 0.32, "DD-PBE0": 0.32, "HISS": 0.41, "HSE06, relaxed": 0.33}, "barrier's_range_across_methods": {"eV": 0.09, "percent_of_their_mean": 26}, "zero-point_change_eV": -0.02, "other_saddles_that_slow_it": [{"over_r²SCAN's_highest_eV": {"r²SCAN": -0.04, "HSE06": 0.0, "DD-PBE0": 0.0, "HISS": 0.03}, "imaginary_wavenumber_cm⁻¹": 62, "zero-point_change_eV": -0.03, "prefactor_THz": {"100 °C": 4.5, "250 °C": 4.0, "400 °C": 3.8}}, {"over_r²SCAN's_highest_eV": {"r²SCAN": -0.04, "HSE06": 0.0, "DD-PBE0": 0.0, "HISS": 0.01}, "imaginary_wavenumber_cm⁻¹": 24, "zero-point_change_eV": -0.02, "prefactor_THz": {"100 °C": 0.86, "250 °C": 0.78, "400 °C": 0.75}}, {"over_r²SCAN's_highest_eV": {"r²SCAN": -0.05, "HSE06": 0.01, "DD-PBE0": 0.0, "HISS": 0.06}, "imaginary_wavenumber_cm⁻¹": 69, "zero-point_change_eV": -0.03, "prefactor_THz": {"100 °C": 1.3, "250 °C": 1.1, "400 °C": 1.0}}], "rates": {"100 °C": {"prefactor_THz": 1.0, "log10_of_the_rate_per_second": {"r²SCAN": 7.5, "HSE06": 7.2, "DD-PBE0": 7.2, "HISS": 5.6, "HSE06, relaxed": 7.1}, "range_in_decades": 1.9}, "250 °C": {"prefactor_THz": 0.95, "log10_of_the_rate_per_second": {"r²SCAN": 8.6, "HSE06": 8.4, "DD-PBE0": 8.4, "HISS": 7.3, "HSE06, relaxed": 8.3}, "range_in_decades": 1.4}, "400 °C": {"prefactor_THz": 0.92, "log10_of_the_rate_per_second": {"r²SCAN": 9.3, "HSE06": 9.0, "DD-PBE0": 9.0, "HISS": 8.2, "HSE06, relaxed": 9.0}, "range_in_decades": 1.1}}, "notes": ["Its rates count the other saddles given too, while the barrier and the prefactor beside them are those of r²SCAN's highest alone. A height over it is from single points at both saddles, as the search left them, with spin tested only at a narrow gap. Relaxed HSE06 takes HSE06's."]}, {"hop": "the vacancy moves", "saddles_on_the_way": 2, "at_the_highest": "a rearrangement on the way", "film's_change": {"furthest_move": "O by 2.43 Å", "move_over_0.5_Å": "4 O, 5 In and 2 Zn", "bonds_broken": "7 In–O and 2 Zn–O", "bonds_made": "6 In–O and 3 Zn–O"}, "saddle": {"its_unstable_mode_moves_most": "O", "moving_O's_metals": "Zn at 1.98 Å (4 O), In at 2.20 Å (5 O), In at 2.30 Å (6 O)", "atoms_within_3.5_Å_of_the_moving_O_xyz": "O 0.00 0.00 0.00; Zn -0.80 1.56 -0.93; In -1.35 0.42 1.68; In 1.46 -0.96 1.49; In 2.48 0.72 -1.09; O 0.25 0.10 2.87; O 1.51 -0.62 -2.44; O -1.94 2.14 0.57; In -2.01 -2.16 -0.44; Zn -0.36 -0.31 -2.96; O 2.80 0.72 0.99; O -1.98 -1.64 1.70; O 2.28 -2.25 0.04; O -3.29 -0.43 -0.45; O -1.63 1.24 -2.74", "imaginary_wavenumber_cm⁻¹": 74}, "end": {"metals_about_the_emptied_site": "In3Zn"}, "end_over_the_start_eV": {"r²SCAN": 0.56, "HSE06": 0.68, "DD-PBE0": 0.68, "HISS": 0.91}, "barrier_eV": {"r²SCAN": 0.74, "HSE06": 0.85, "DD-PBE0": 0.85, "HISS": 1.08, "HSE06, relaxed": 0.81}, "barrier's_range_across_methods": {"eV": 0.35, "percent_of_their_mean": 40}, "zero-point_change_eV": -0.09, "other_saddles_that_slow_it": [{"over_r²SCAN's_highest_eV": {"r²SCAN": -0.01, "HSE06": -0.07, "DD-PBE0": -0.07, "HISS": -0.17}, "imaginary_wavenumber_cm⁻¹": 57, "zero-point_change_eV": -0.05, "prefactor_THz": {"100 °C": 130.0, "250 °C": 110.0, "400 °C": 100.0}}], "rates": {"100 °C": {"prefactor_THz": 750.0, "log10_of_the_rate_per_second": {"r²SCAN": 4.2, "HSE06": 3.1, "DD-PBE0": 3.2, "HISS": 0.2, "HSE06, relaxed": 3.8}, "range_in_decades": 4.0}, "250 °C": {"prefactor_THz": 560.0, "log10_of_the_rate_per_second": {"r²SCAN": 7.0, "HSE06": 6.2, "DD-PBE0": 6.2, "HISS": 4.2, "HSE06, relaxed": 6.7}, "range_in_decades": 2.7}, "400 °C": {"prefactor_THz": 490.0, "log10_of_the_rate_per_second": {"r²SCAN": 8.5, "HSE06": 7.9, "DD-PBE0": 7.9, "HISS": 6.5, "HSE06, relaxed": 8.3}, "range_in_decades": 2.0}}, "notes": ["At the end, relaxing in HSE06 led to another structure, with a move of 0.8 Å, so that has no value.", "Its rates count the other saddle given too, while the barrier and the prefactor beside them are those of r²SCAN's highest alone. A height over it is from single points at both saddles, as the search left them, with spin tested only at a narrow gap. Relaxed HSE06 takes HSE06's."]}, {"hop": "the vacancy moves", "saddles_on_the_way": 2, "film's_change": {"furthest_move": "O by 2.67 Å", "move_over_0.5_Å": "2 O, 1 Zn and 2 In", "bonds_broken": "4 In–O and 2 Zn–O", "bonds_made": "2 In–O and 1 Zn–O"}, "saddle": {"its_unstable_mode_moves_most": "O", "moving_O's_metals": "In at 2.05 Å (5 O), In at 2.19 Å (6 O)", "atoms_within_3.5_Å_of_the_moving_O_xyz": "O 0.00 0.00 0.00; In -1.91 -0.53 -0.52; In 1.61 0.37 1.44; In -1.45 1.73 1.47; O -2.07 -0.21 1.85; O 0.75 -1.51 2.37; In 1.34 -2.64 0.52; O 1.60 0.99 -2.38; O 2.85 -1.13 0.48; O 0.40 2.00 2.34; Zn -0.28 1.36 -2.81; O -1.78 0.04 -2.62; O -3.11 1.25 -0.34; In 1.89 -1.08 -2.64", "imaginary_wavenumber_cm⁻¹": 154}, "end": {"metals_about_the_emptied_site": "In4"}, "end_over_the_start_eV": {"r²SCAN": 0.64, "HSE06": 0.69, "DD-PBE0": 0.69, "HISS": 0.81, "HSE06, relaxed": 0.69}, "barrier_eV": {"r²SCAN": 0.94, "HSE06": 0.98, "DD-PBE0": 0.98, "HISS": 1.1, "HSE06, relaxed": 0.97}, "barrier's_range_across_methods": {"eV": 0.16, "percent_of_their_mean": 16}, "zero-point_change_eV": -0.04, "rates": {"100 °C": {"prefactor_THz": 2.4, "log10_of_the_rate_per_second": {"r²SCAN": -0.4, "HSE06": -0.8, "DD-PBE0": -0.8, "HISS": -2.6, "HSE06, relaxed": -0.7}, "range_in_decades": 2.2}, "250 °C": {"prefactor_THz": 2.0, "log10_of_the_rate_per_second": {"r²SCAN": 3.2, "HSE06": 2.9, "DD-PBE0": 2.9, "HISS": 1.7, "HSE06, relaxed": 2.9}, "range_in_decades": 1.6}, "400 °C": {"prefactor_THz": 1.9, "log10_of_the_rate_per_second": {"r²SCAN": 5.2, "HSE06": 4.9, "DD-PBE0": 4.9, "HISS": 4.0, "HSE06, relaxed": 5.0}, "range_in_decades": 1.2}}}, {"hop": "the vacancy moves", "saddles_on_the_way": 2, "at_the_highest": "a rearrangement on the way", "film's_change": {"furthest_move": "O by 2.57 Å", "move_over_0.5_Å": "2 O, 2 In and 1 Zn", "bonds_broken": "4 In–O and 1 Zn–O", "bonds_made": "2 In–O and 1 Zn–O"}, "saddle": {"its_unstable_mode_moves_most": "Zn", "moving_O's_metals": "In at 2.06 Å (5 O), In at 2.10 Å (5 O)", "atoms_within_3.5_Å_of_the_moving_O_xyz": "O 0.00 0.00 0.00; In -1.87 -0.74 0.43; In 1.11 1.27 1.25; Zn 0.20 1.23 -2.44; O -0.62 -0.46 -2.96; O 2.00 -0.29 2.37; In -0.35 -2.34 -2.11; O -2.96 1.00 -0.55; O -0.66 2.64 1.73; O -2.33 -1.90 -1.27; O 1.43 2.95 -0.03", "imaginary_wavenumber_cm⁻¹": 70}, "end": {"metals_about_the_emptied_site": "In4"}, "end_over_the_start_eV": {"r²SCAN": 1.19, "HSE06": 1.19, "DD-PBE0": 1.19, "HISS": 1.31, "HSE06, relaxed": 1.19}, "barrier_eV": {"r²SCAN": 1.38, "HSE06": 1.42, "DD-PBE0": 1.42, "HISS": 1.57, "HSE06, relaxed": 1.42}, "barrier's_range_across_methods": {"eV": 0.19, "percent_of_their_mean": 13}, "zero-point_change_eV": -0.04, "rates": {"100 °C": {"prefactor_THz": 6.3, "log10_of_the_rate_per_second": {"r²SCAN": -5.8, "HSE06": -6.4, "DD-PBE0": -6.4, "HISS": -8.4, "HSE06, relaxed": -6.3}, "range_in_decades": 2.5}, "250 °C": {"prefactor_THz": 5.7, "log10_of_the_rate_per_second": {"r²SCAN": -0.5, "HSE06": -0.9, "DD-PBE0": -0.9, "HISS": -2.3, "HSE06, relaxed": -0.9}, "range_in_decades": 1.8}, "400 °C": {"prefactor_THz": 5.4, "log10_of_the_rate_per_second": {"r²SCAN": 2.4, "HSE06": 2.1, "DD-PBE0": 2.1, "HISS": 1.0, "HSE06, relaxed": 2.1}, "range_in_decades": 1.4}}}]}, {"charge": "0", "start": {"vacant_O_site_in_the_perfect_film": {"its_metals_(and_how_many_O_each_has)": "In at 2.10 Å (5 O), In at 2.18 Å (5 O), In at 2.26 Å (6 O), In at 2.26 Å (6 O)", "Bader_charge_e": -1.3, "electron's_potential_energy_over_the_mean_at_O_eV": 0.01}, "trapped_electrons": {"of_the_highest_filled_level": "In with 3 O has 28% (and gains 0.92 e), In with 5 O has 7% (and gains 0.20 e)", "closest_of_those_metals": "In–In at 2.99 Å, against 3.44 in the perfect film"}}, "search": "14 relaxations at neighbouring places, 15 NEBs and 18 saddles", "ionising": "It can give electrons to the conduction band. In r²SCAN the lowest such way found has its top 0.26 eV over the start. That is only an upper bound, and has no rate, since the band lies well over its true edge at this k-point. That way is lower than any hop that was found at this charge, so in r²SCAN it would probably ionise first.", "hops": [{"hop": "the vacancy moves", "saddles_on_the_way": 1, "film's_change": {"furthest_move": "O by 2.85 Å", "move_over_0.5_Å": "4 O, 1 Zn and 1 In", "bonds_broken": "3 In–O and 2 Zn–O", "bonds_made": "5 In–O and 2 Zn–O"}, "saddle": {"its_unstable_mode_moves_most": "O", "moving_O's_metals": "In at 2.16 Å (5 O), In at 2.27 Å (5 O), In at 2.34 Å (6 O)", "atoms_within_3.5_Å_of_the_moving_O_xyz": "O 0.00 0.00 0.00; In 1.89 -1.03 0.18; In -0.07 2.22 0.44; In -2.33 -0.20 0.12; O -1.89 1.77 -0.77; O -1.62 -1.05 2.10; O 2.69 0.57 -0.93; In -0.05 0.32 2.91; In -0.96 -1.30 -2.48; O 1.01 -2.78 1.00", "imaginary_wavenumber_cm⁻¹": 253}, "end": {"trapped_electrons": {"of_the_highest_filled_level": "In with 4 O has 19% (and gains 0.72 e), In with 4 O has 9% (and gains 0.37 e)", "closest_of_those_metals": "In–In at 2.87 Å, against 3.35 in the perfect film"}, "metals_about_the_emptied_site": "In3"}, "end_over_the_start_eV": {"r²SCAN": 0.31, "HSE06": 0.46, "DD-PBE0": 0.46, "HISS": 0.65, "HSE06, relaxed": 0.48}, "barrier_eV": {"r²SCAN": 1.9, "HSE06": 2.22, "DD-PBE0": 2.26, "HISS": 2.8, "HSE06, relaxed": 2.24}, "barrier's_range_across_methods": {"eV": 0.89, "percent_of_their_mean": 39}, "zero-point_change_eV": -0.09, "rates": {"100 °C": {"prefactor_THz": 1600.0, "log10_of_the_rate_per_second": {"DD-PBE0": -15.4, "HISS": -22.6}, "range_in_decades": 7.2}, "250 °C": {"prefactor_THz": 1200.0, "log10_of_the_rate_per_second": {"DD-PBE0": -6.7, "HISS": -11.9}, "range_in_decades": 5.1}, "400 °C": {"prefactor_THz": 1000.0, "log10_of_the_rate_per_second": {"DD-PBE0": -1.9, "HISS": -5.9}, "range_in_decades": 4.0}}, "notes": ["At the saddle, in r²SCAN, HSE06 and relaxed HSE06, the highest filled level lies over the conduction edge or within 0.3 eV of it, so in a larger cell the band may take its electrons.", "Its prefactor is unusually large, as the modes are much softer at the saddle. The harmonic rate may be too high."]}]}], "note_on_the_runs": "A run of rough relaxations has up to four, with the time of all and the steps of the longest.", "run_times": ["rough r²SCAN relaxations of a search, in our DFT code, 8 runs (167 atoms): 111 to 612 s each on 4 vCPUs (AMD EPYC).", "rough r²SCAN bands, with their saddles and descents, in our DFT code, 52 runs (167 atoms): 88 to 1,061 s each on 8 vCPUs (AMD EPYC, AMD EPYC 9755).", "rough r²SCAN relaxations of a search, in our DFT code, 3 runs (167 atoms): 158 to 237 s each on 8 vCPUs (AMD EPYC).", "a rough r²SCAN saddle and its descents, in our DFT code, 4 runs (167 atoms): 286 to 382 s each on 4 vCPUs (AMD EPYC, AMD EPYC 9755, Intel Xeon).", "r²SCAN saddle search and single point, in our DFT code, 6 runs (167 atoms): 194 to 409 s each on 8 vCPUs (AMD EPYC, AMD EPYC 9755).", "single points in HSE06, DD-PBE0, HISS, with the search for lower states, in our DFT code, 2 runs (167 atoms): 37 to 38 s each on one H100.", "HSE06 saddle search and single point, in our DFT code (167 atoms): 31 s on one H100.", "r²SCAN relaxation and single point, in our DFT code, 5 runs (167 atoms): 158 to 368 s each on 8 vCPUs (AMD EPYC, AMD EPYC 9755).", "HSE06 relaxation and single point, in our DFT code (167 atoms): 22 s on one H100.", "the whole cell's rough r²SCAN force constants, by finite differences, in our DFT code, 6 runs (167 atoms): 164 to 215 s each on one H200.", "the whole cell's rough r²SCAN force constants, by finite differences, in our DFT code, 6 runs (167 atoms): 166 to 208 s each on one H100.", "single points in HSE06, DD-PBE0, HISS, with the search for lower states, in our DFT code, 8 runs (167 atoms): 37 to 115 s each on one H200.", "HSE06 saddle search and single point, in our DFT code, 4 runs (167 atoms): 26 to 64 s each on one H200.", "HSE06 relaxation and single point, in our DFT code, 4 runs (167 atoms): 19 to 23 s each on one H200.", "single points in r²SCAN, HSE06, DD-PBE0, HISS, with the search for lower states, in our DFT code, 7 runs (167 atoms): 39 to 52 s each on one H100."]}